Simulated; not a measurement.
{"series": "added HF, on bare monoclinic ZrO₂(-111)", "what_changes": "the coverage", "about": "These values are gathered from the members' own records, and the series may have further members that aren't given here. A pair of members is compared in the methods that have both. The methods disagree on it if two put it in opposite orders, each by more than any stated margin, and it's otherwise too close to tell if one is within that margin. Signs are counted likewise. A percentage is null where the mean size is within the margin. Agreement between methods doesn't show that they're right.", "quantities": [{"quantity": "the mean energy of HF(g) → HF(surface, split or whole), in eV", "methods_and_checks": ["r²SCAN+rVV10, on the lowest structures that a search on learned potentials and DFT's relaxations found. A mean or a change counts from the starting surface. RPBE, rev-vdW-DF2 and HSE06 are single points on the r²SCAN+rVV10 structures and lattice, and of those only rev-vdW-DF2 has dispersion. The cell keeps the untreated lattice, so a modified layer can be strained. Energies have no zero-point, thermal or spin–orbit terms, and none is a barrier. These values haven't been checked against measurements."], "members": [{"member": "0.8 per nm², or 1/3 for each (1×1) cell of the unreconstructed face", "note": "The added atoms lie on the surface, and break none of its back bonds. Still whole: 0 of the 1 HF.", "r²SCAN+rVV10": -2.18, "RPBE": -1.34, "rev-vdW-DF2": -1.9, "HSE06": -1.78}, {"member": "1.5 per nm², or 2/3 for each (1×1) cell of the unreconstructed face", "note": "The added atoms lie on the surface, and break none of its back bonds. Still whole: 0 of the 2 HF.", "r²SCAN+rVV10": -2.14, "RPBE": -1.31, "rev-vdW-DF2": -1.87, "HSE06": -1.75}, {"member": "3.0 per nm², or 4/3 for each (1×1) cell of the unreconstructed face", "note": "Back bonds broken in the cell: 2. Added atoms that lie beneath a neighbour, other than H on N, O or a halogen: 0. Still whole: 0 of the 4 HF. New bonds among the surface's own atoms: 1 Zr–O. Formed, and still on the surface: 1 H₂O (1 bonded to an atom of the surface).", "r²SCAN+rVV10": -2.02, "RPBE": -1.28, "rev-vdW-DF2": -1.79, "HSE06": -1.69}, {"member": "5.3 per nm², or 7/3 for each (1×1) cell of the unreconstructed face", "note": "Back bonds broken in the cell: 6. Added atoms that lie beneath a neighbour, other than H on N, O or a halogen: 0. Still whole: 0 of the 7 HF. New bonds among the surface's own atoms: 3 Zr–O. Formed, and still on the surface: 3 H₂O (3 bonded to an atom of the surface).", "r²SCAN+rVV10": -1.91, "RPBE": -1.26, "rev-vdW-DF2": -1.7, "HSE06": -1.64}, {"member": "6.8 per nm², or 3 for each (1×1) cell of the unreconstructed face", "note": "Back bonds broken in the cell: 6. Added atoms that lie beneath a neighbour, other than H on N, O or a halogen: 0. Still whole: 0 of the 9 HF. New bonds among the surface's own atoms: 3 Zr–O. Formed, and still on the surface: 3 H₂O (3 bonded to an atom of the surface).", "r²SCAN+rVV10": -1.84, "RPBE": -1.2, "rev-vdW-DF2": -1.63, "HSE06": -1.6}, {"member": "10.5 per nm², or 14/3 for each (1×1) cell of the unreconstructed face", "note": "Back bonds broken in the cell: 14. Added atoms that lie beneath a neighbour, other than H on N, O or a halogen: 1. Atoms other than H, N, O, S and halogens that lie over 1.2 Å from the starting places that they best match: 1 Zr (up to 3.2 Å; 1 lifted by over 1.5 Å, and at most 2.4). Still whole: 0 of the 14 HF. New bonds among the surface's own atoms: 1 Zr–O. Formed, and still on the surface: 5 H₂O (4 bonded to an atom of the surface).", "r²SCAN+rVV10": -1.54, "RPBE": -0.95, "rev-vdW-DF2": -1.34, "HSE06": -1.28}], "agreement": {"margin": 0.03, "all methods": {"on_each_member's_sign": {"agree": 6, "disagree": 0}, "on_each_pair's_order": {"agree": 12, "disagree": 0, "too_close_to_tell": 3}}, "RPBE against r²SCAN+rVV10": {"on_each_member's_sign": {"agree": 6, "disagree": 0}, "on_each_pair's_order": {"agree": 12, "disagree": 0, "too_close_to_tell": 3}, "mean_difference": 0.715, "mean_absolute_difference_as_percent_of_the_mean_size": 36.9, "mean_absolute_difference_in_changes_between_members_as_percent_of_their_mean_size": 45.4}, "rev-vdW-DF2 against r²SCAN+rVV10": {"on_each_member's_sign": {"agree": 6, "disagree": 0}, "on_each_pair's_order": {"agree": 14, "disagree": 0, "too_close_to_tell": 1}, "mean_difference": 0.233, "mean_absolute_difference_as_percent_of_the_mean_size": 12.0, "mean_absolute_difference_in_changes_between_members_as_percent_of_their_mean_size": 14.3}, "HSE06 against r²SCAN+rVV10": {"on_each_member's_sign": {"agree": 6, "disagree": 0}, "on_each_pair's_order": {"agree": 14, "disagree": 0, "too_close_to_tell": 1}, "mean_difference": 0.315, "mean_absolute_difference_as_percent_of_the_mean_size": 16.3, "mean_absolute_difference_in_changes_between_members_as_percent_of_their_mean_size": 29.7}}}, {"quantity": "the rise of the vacuum level over the slab's inside, in eV", "methods_and_checks": [{"for": ["0.8 per nm², or 1/3 for each (1×1) cell of the unreconstructed face", "1.5 per nm², or 2/3 for each (1×1) cell of the unreconstructed face"], "about": "r²SCAN+rVV10, on the lowest structures that a search on learned potentials and DFT's relaxations found. A mean or a change counts from the starting surface. RPBE, rev-vdW-DF2 and HSE06 are single points on the r²SCAN+rVV10 structures and lattice, and of those only rev-vdW-DF2 has dispersion. The cell keeps the untreated lattice, so a modified layer can be strained. Energies have no zero-point, thermal or spin–orbit terms, and none is a barrier. These values haven't been checked against measurements."}, {"for": ["3.0 per nm², or 4/3 for each (1×1) cell of the unreconstructed face", "5.3 per nm², or 7/3 for each (1×1) cell of the unreconstructed face", "6.8 per nm², or 3 for each (1×1) cell of the unreconstructed face", "10.5 per nm², or 14/3 for each (1×1) cell of the unreconstructed face"], "about": "r²SCAN+rVV10, on the lowest structures that a search on learned potentials and DFT's relaxations found. A mean or a change counts from the starting surface. RPBE, rev-vdW-DF2 and HSE06 are single points on the r²SCAN+rVV10 structures and lattice, and of those only rev-vdW-DF2 has dispersion. The cell keeps the untreated lattice, so a modified layer can be strained. Energies have no zero-point, thermal or spin–orbit terms, and none is a barrier. These values haven't been checked against measurements. A rebuilt layer's shift of levels depends on the structure that its search ended in, which all the methods share. In 76 such layers a second search moved it by a mean 22% (0.24 eV) in r²SCAN+rVV10, and by up to 2 eV, with a change of sign. It moved 78 plain overlayers' shifts by a mean 4%, and seven of those by 0.05 to 0.5 eV."}], "members": [{"member": "0.8 per nm², or 1/3 for each (1×1) cell of the unreconstructed face", "r²SCAN+rVV10": -0.09, "RPBE": -0.07, "rev-vdW-DF2": -0.09, "HSE06": -0.09}, {"member": "1.5 per nm², or 2/3 for each (1×1) cell of the unreconstructed face", "r²SCAN+rVV10": -0.23, "RPBE": -0.19, "rev-vdW-DF2": -0.22, "HSE06": -0.23}, {"member": "3.0 per nm², or 4/3 for each (1×1) cell of the unreconstructed face", "r²SCAN+rVV10": -0.23, "RPBE": -0.18, "rev-vdW-DF2": -0.23, "HSE06": -0.22}, {"member": "5.3 per nm², or 7/3 for each (1×1) cell of the unreconstructed face", "r²SCAN+rVV10": 0.2, "RPBE": 0.23, "rev-vdW-DF2": 0.16, "HSE06": 0.26}, {"member": "6.8 per nm², or 3 for each (1×1) cell of the unreconstructed face", "r²SCAN+rVV10": 0.57, "RPBE": 0.58, "rev-vdW-DF2": 0.49, "HSE06": 0.67}, {"member": "10.5 per nm², or 14/3 for each (1×1) cell of the unreconstructed face", "r²SCAN+rVV10": 0.18, "RPBE": 0.21, "rev-vdW-DF2": 0.11, "HSE06": 0.27}], "agreement": {"margin": 0.03, "all methods": {"on_each_member's_sign": {"agree": 6, "disagree": 0}, "on_each_pair's_order": {"agree": 13, "disagree": 0, "too_close_to_tell": 2}}, "RPBE against r²SCAN+rVV10": {"on_each_member's_sign": {"agree": 6, "disagree": 0}, "on_each_pair's_order": {"agree": 13, "disagree": 0, "too_close_to_tell": 2}, "mean_difference": 0.03, "mean_absolute_difference_as_percent_of_the_mean_size": 12.0, "mean_absolute_difference_in_changes_between_members_as_percent_of_their_mean_size": 4.7}, "rev-vdW-DF2 against r²SCAN+rVV10": {"on_each_member's_sign": {"agree": 6, "disagree": 0}, "on_each_pair's_order": {"agree": 13, "disagree": 0, "too_close_to_tell": 2}, "mean_difference": -0.03, "mean_absolute_difference_as_percent_of_the_mean_size": 13.3, "mean_absolute_difference_in_changes_between_members_as_percent_of_their_mean_size": 12.6}, "HSE06 against r²SCAN+rVV10": {"on_each_member's_sign": {"agree": 6, "disagree": 0}, "on_each_pair's_order": {"agree": 13, "disagree": 0, "too_close_to_tell": 2}, "mean_difference": 0.0433, "mean_absolute_difference_as_percent_of_the_mean_size": 17.3, "mean_absolute_difference_in_changes_between_members_as_percent_of_their_mean_size": 14.7}}}, {"quantity": "the energy to take off H₂O(g), in eV", "methods_and_checks": ["r²SCAN+rVV10. Each value is one local removal from the lowest structure that a search found, with ligands from within 5 Å. What stays behind was only relaxed, so a value is an upper bound, and can jump by several eV between members with the atom that was within reach and how well its hole heals. All the methods share those structures, so their agreement doesn't make such a jump a trend in etching. None has been checked against a measurement. RPBE, rev-vdW-DF2 and HSE06 are single points on the r²SCAN+rVV10 structures and lattice, and of those only rev-vdW-DF2 has dispersion. The cell keeps the untreated lattice, so a modified layer can be strained. Energies have no zero-point, thermal or spin–orbit terms, and none is a barrier."], "members": [{"member": "1.5 per nm², or 2/3 for each (1×1) cell of the unreconstructed face", "note": "Bonds cut: 3 Zr–O and 2 O–H. It had none of its 2 ligands, and took 2 from other atoms. With the rest in its lowest known form it would be 1.61 eV in r²SCAN+rVV10.", "r²SCAN+rVV10": 2.16, "RPBE": 1.21, "rev-vdW-DF2": 1.93, "HSE06": 1.76}, {"member": "3.0 per nm², or 4/3 for each (1×1) cell of the unreconstructed face", "note": "Bonds cut: 1 Zr–O. It had 2 of its 2 ligands already.", "r²SCAN+rVV10": 1.33, "RPBE": 0.77, "rev-vdW-DF2": 1.2, "HSE06": 1.1}, {"member": "5.3 per nm², or 7/3 for each (1×1) cell of the unreconstructed face", "note": "Bonds cut: 1 Zr–O. It had 2 of its 2 ligands already.", "r²SCAN+rVV10": 1.36, "RPBE": 0.74, "rev-vdW-DF2": 1.22, "HSE06": 1.1}, {"member": "6.8 per nm², or 3 for each (1×1) cell of the unreconstructed face", "note": "Bonds cut: 1 Zr–O. It had 2 of its 2 ligands already.", "r²SCAN+rVV10": 1.49, "RPBE": 0.77, "rev-vdW-DF2": 1.32, "HSE06": 1.19}, {"member": "10.5 per nm², or 14/3 for each (1×1) cell of the unreconstructed face", "note": "Bonds cut: none. It had 2 of its 2 ligands already.", "r²SCAN+rVV10": 0.99, "RPBE": 0.56, "rev-vdW-DF2": 0.93, "HSE06": 0.8}], "agreement": {"margin": 0.03, "all methods": {"on_each_member's_sign": {"agree": 5, "disagree": 0}, "on_each_pair's_order": {"agree": 7, "disagree": 0, "too_close_to_tell": 3}}, "RPBE against r²SCAN+rVV10": {"on_each_member's_sign": {"agree": 5, "disagree": 0}, "on_each_pair's_order": {"agree": 7, "disagree": 0, "too_close_to_tell": 3}, "mean_difference": -0.656, "mean_absolute_difference_as_percent_of_the_mean_size": 44.7, "mean_absolute_difference_in_changes_between_members_as_percent_of_their_mean_size": 48.0}, "rev-vdW-DF2 against r²SCAN+rVV10": {"on_each_member's_sign": {"agree": 5, "disagree": 0}, "on_each_pair's_order": {"agree": 9, "disagree": 0, "too_close_to_tell": 1}, "mean_difference": -0.146, "mean_absolute_difference_as_percent_of_the_mean_size": 10.0, "mean_absolute_difference_in_changes_between_members_as_percent_of_their_mean_size": 15.2}, "HSE06 against r²SCAN+rVV10": {"on_each_member's_sign": {"agree": 5, "disagree": 0}, "on_each_pair's_order": {"agree": 9, "disagree": 0, "too_close_to_tell": 1}, "mean_difference": -0.276, "mean_absolute_difference_as_percent_of_the_mean_size": 18.8, "mean_absolute_difference_in_changes_between_members_as_percent_of_their_mean_size": 19.6}}}, {"quantity": "the energy to take off ZrF₄(g), in eV", "methods_and_checks": ["r²SCAN+rVV10. Each value is one local removal from the lowest structure that a search found, with ligands from within 5 Å. What stays behind was only relaxed, so a value is an upper bound, and can jump by several eV between members with the atom that was within reach and how well its hole heals. All the methods share those structures, so their agreement doesn't make such a jump a trend in etching. None has been checked against a measurement. RPBE, rev-vdW-DF2 and HSE06 are single points on the r²SCAN+rVV10 structures and lattice, and of those only rev-vdW-DF2 has dispersion. The cell keeps the untreated lattice, so a modified layer can be strained. Energies have no zero-point, thermal or spin–orbit terms, and none is a barrier."], "members": [{"member": "3.0 per nm², or 4/3 for each (1×1) cell of the unreconstructed face", "note": "Bonds cut: 6 Zr–O and 5 Zr–F. It had none of its 4 ligands, and took 4 from other atoms. With the rest in its lowest known form it would be 5.61 eV in r²SCAN+rVV10.", "r²SCAN+rVV10": 7.21, "RPBE": 3.24, "rev-vdW-DF2": 6.14, "HSE06": 5.52}, {"member": "5.3 per nm², or 7/3 for each (1×1) cell of the unreconstructed face", "note": "Bonds cut: 5 Zr–O and 4 Zr–F. It had 1 of its 4 ligands, and took 3 from other atoms. With the rest in its lowest known form it would be 6.88 eV in r²SCAN+rVV10.", "r²SCAN+rVV10": 6.99, "RPBE": 3.66, "rev-vdW-DF2": 6.07, "HSE06": 5.71}, {"member": "6.8 per nm², or 3 for each (1×1) cell of the unreconstructed face", "note": "Bonds cut: 3 Zr–F and 5 Zr–O. It had 2 of its 4 ligands, and took 2 from other atoms.", "r²SCAN+rVV10": 6.85, "RPBE": 3.54, "rev-vdW-DF2": 5.92, "HSE06": 5.58}, {"member": "10.5 per nm², or 14/3 for each (1×1) cell of the unreconstructed face", "note": "Bonds cut: 2 Zr–F and 1 Zr–O. It had 4 of its 4 ligands already.", "r²SCAN+rVV10": 3.05, "RPBE": 1.48, "rev-vdW-DF2": 2.55, "HSE06": 2.31}], "agreement": {"margin": 0.03, "all methods": {"on_each_member's_sign": {"agree": 4, "disagree": 0}, "on_each_pair's_order": {"agree": 4, "disagree": 2}}, "RPBE against r²SCAN+rVV10": {"on_each_member's_sign": {"agree": 4, "disagree": 0}, "on_each_pair's_order": {"agree": 4, "disagree": 2}, "mean_difference": -3.04, "mean_absolute_difference_as_percent_of_the_mean_size": 50.5, "mean_absolute_difference_in_changes_between_members_as_percent_of_their_mean_size": 57.2}, "rev-vdW-DF2 against r²SCAN+rVV10": {"on_each_member's_sign": {"agree": 4, "disagree": 0}, "on_each_pair's_order": {"agree": 6, "disagree": 0}, "mean_difference": -0.855, "mean_absolute_difference_as_percent_of_the_mean_size": 14.2, "mean_absolute_difference_in_changes_between_members_as_percent_of_their_mean_size": 13.6}, "HSE06 against r²SCAN+rVV10": {"on_each_member's_sign": {"agree": 4, "disagree": 0}, "on_each_pair's_order": {"agree": 4, "disagree": 2}, "mean_difference": -1.25, "mean_absolute_difference_as_percent_of_the_mean_size": 20.7, "mean_absolute_difference_in_changes_between_members_as_percent_of_their_mean_size": 22.7}}}]}